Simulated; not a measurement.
{"series": "Adsorption of RuO4 on the bare nonpolar faces of hexagonal semiconductors", "what_changes": "the compound", "about": "These values are gathered from the members' own records, and the series may have further members that aren't given here. A pair of members is compared in the methods that have both. The methods disagree on it if two put it in opposite orders, each by more than any stated margin, and it's otherwise too close to tell if one is within that margin. Signs are counted likewise. A percentage is null where the mean size is within the margin. Agreement between methods doesn't show that they're right.", "quantities": [{"quantity": "adsorption energy, in eV", "methods_and_checks": ["Plane-wave PAW DFT, with one adsorbate in a periodic slab's cell. A learned potential proposed the poses, r²SCAN+rVV10 relaxed the best, and the other functionals took its lowest structure, which they relaxed again on metals and left as it was elsewhere, so another form may be lower in them. Each value is for the lowest structure found in which the adsorbate stays whole, counted from the clean slab and the free adsorbate, and is negative for binding. A member that reacted in every start, or in effect in its lowest structure, is missing. Reactions weren't searched for and no barrier was calculated, so a member with no remark on a lower product may be only metastable too. Members can also differ in their cell, as each one's coverage shows, and unlike surfaces in their slab's thickness and in how fully they're ended."], "members": [{"member": "bare AlN(10-10)", "note": "1.1 per nm²; Ru bonded to the surface's N at 1.94 Å, with 1 Ru–O bond much stretched; its class is unchecked against measurements; its own record has a doubt", "r²SCAN+rVV10": -4.07, "rev-vdW-DF2": -3.6, "RPBE-D3": -3.24, "HSE06-D3": -4.64}, {"member": "bare GaN(10-10)", "note": "1.0 per nm²; Ru bonded to the surface's N at 2.09 Å; the search also met a lower product of a reaction, at -2.34 eV in r²SCAN+rVV10; its class is unchecked against measurements; its own record has a doubt", "r²SCAN+rVV10": -2.26, "rev-vdW-DF2": -1.85, "RPBE-D3": -1.67, "HSE06-D3": -2.13}, {"member": "bare wurtzite ZnO(10-10)", "note": "0.7 per nm²; O bonded to the surface's Zn at 2.04 Å; its class is unchecked against measurements; its own record has a doubt", "r²SCAN+rVV10": -1.3, "rev-vdW-DF2": -0.99, "RPBE-D3": -1.16, "HSE06-D3": -0.82}], "agreement": {"margin": 0.05, "all methods": {"on_each_member's_sign": {"agree": 3, "disagree": 0}, "on_each_pair's_order": {"agree": 3, "disagree": 0}}, "rev-vdW-DF2 against r²SCAN+rVV10": {"on_each_member's_sign": {"agree": 3, "disagree": 0}, "on_each_pair's_order": {"agree": 3, "disagree": 0}, "mean_difference": 0.397, "mean_absolute_difference_as_percent_of_the_mean_size": 15.6, "mean_absolute_difference_in_changes_between_members_as_percent_of_their_mean_size": 5.8}, "RPBE-D3 against r²SCAN+rVV10": {"on_each_member's_sign": {"agree": 3, "disagree": 0}, "on_each_pair's_order": {"agree": 3, "disagree": 0}, "mean_difference": 0.52, "mean_absolute_difference_as_percent_of_the_mean_size": 20.4, "mean_absolute_difference_in_changes_between_members_as_percent_of_their_mean_size": 24.9}, "HSE06-D3 against r²SCAN+rVV10": {"on_each_member's_sign": {"agree": 3, "disagree": 0}, "on_each_pair's_order": {"agree": 3, "disagree": 0}, "mean_difference": 0.0133, "mean_absolute_difference_as_percent_of_the_mean_size": 15.5, "mean_absolute_difference_in_changes_between_members_as_percent_of_their_mean_size": 37.9}}}]}